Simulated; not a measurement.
{"formula": "FrGdZnS3", "space_group": "Cmcm", "property": "effective masses", "method": {"name": "r²SCAN+rVV10 without spin–orbit coupling or phonons, as the bare bands' conductivity masses, averaged over each edge's carriers at 300 K", "program": "The DFT code and BoltzTraP2 26.3.1", "known_error": "We have no test on magnets, whose masses depend strongly on the functional."}, "notes": ["A carrier's mass is the harmonic mean over directions.", "The distance to the next band is the least at one k-point, among the states within 0.1 eV of the edge.", "Spin–orbit coupling on its heavy atoms can change the masses markedly.", "The moments are held in their order, which a real crystal may have lost at 300 K. Another order, even of nearly the same energy, can halve or double a heavy mass.", "The remaining notes are on the crystal's structure and ground state.", "Nearly all the compounds of Fr from which the hull is built are copies of like elements' compounds, so a missing competing phase is likelier than usual.", "The gap in r²SCAN+rVV10 is typically 20 to 30% too narrow, by our tests.", "r²SCAN+rVV10 can choose the wrong magnetic order, or give one to a crystal that really has none."], "values": {"electron_mass_mₑ": 1.6, "electron_masses_by_direction_mₑ": {"along a": 0.8, "along c": 2.2, "along b": 5.7}, "electron_density_of_states_mass_mₑ": 2.1, "effective_density_of_conduction_states_at_300_K_per_cm3": 7.9e+19, "distance_to_the_next_conduction_band_of_its_spin_eV": 0.02, "hole_mass_mₑ": 1.2, "hole_masses_by_direction_mₑ": {"along a": 0.5, "along c": 3.9, "along b": 7.4}, "hole_density_of_states_mass_mₑ": 2.1, "effective_density_of_valence_states_at_300_K_per_cm3": 7.6e+19, "distance_to_the_next_valence_band_of_its_spin_eV": 0.0}, "structure": {"cell": {"a": 4.033, "b": 15.574, "c": 10.632}, "sites": [["Fr", "4c", 0, 0.2618, 0.25], ["Gd", "4a", 0, 0, 0], ["Zn", "4c", 0, 0.5411, 0.25], ["S", "4c", 0, 0.9519, 0.25], ["S", "8f", 0, 0.3857, 0.562]], "relaxed_in": "r²SCAN+rVV10", "starting_structure": "a guess, made by putting other elements into another crystal's structure, with its cell estimated from like compounds, by learned potentials and a fit to DFT's volumes"}, "ground_state": {"method": "r²SCAN+rVV10", "program": "dft", "energy_above_hull_meV_per_atom": 0, "magnetic_order": "antiferromagnetic"}, "notes_on_the_results": {"notes": ["The magnetic cell is twice as large as the crystal's primitive cell. That folds the bands, so the next band can be the same one, brought from another wavevector."]}, "run_times": {"this_property": ["r²SCAN+rVV10 single point with band energies, 6 runs (24 atoms, 72 k-points, spin-polarised): from 2.3 min (bands at 1 k-point) to 10 min (bands at 320 k-points) on 16 vCPUs (Intel Xeon), summing to 40 min.", "BoltzTraP2, band interpolation and Boltzmann transport (24 atoms, 42 bands, 475 irreducible k-points): 8 s on 4 vCPUs (Intel Xeon).", "Together these used 11 vCPU-hours."]}}